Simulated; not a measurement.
{"property": "energy of slip along a plane", "host": "NbSi2", "host_structure": "C40", "slip": "slip by 1/3[1 1 -2 0] on (0 0 0 1)", "series": ["The slip by 1/3[1 1 -2 0] on (0 0 0 1) in C40 crystals", "Slip in C40 NbSi2"], "definition": "It's the generalised stacking-fault energy: the excess over the perfect crystal, for each unit of area, as the crystal above a plane slips on that below. Its highest value is the unstable fault energy, and isn't a dislocation's Peierls barrier. On the straight path the atoms and the cell relax only along the normal. Its second half mirrors its first. On the free path they also relax sideways, at right angles to the vector. No atom relaxes along the vector, and the plane keeps its smallest cell, so a lower route may exist. This slip was chosen for its wide gap and short vector, and needn't be one that the crystal uses. Where the plane has unlike gaps between its layers of atoms, the curve is for one of them, which the structure shows.", "method": "r²SCAN, with plane waves and PAW, in a leaning periodic cell of 27 atoms with no vacuum, and one slip plane in its 20 Å. The learned potential PET-MAD mapped 187 shifts, up to 1.7 Å to either side of the straight path. Its lowest route gave the free path's starts. The plane waves faded out smoothly about a cutoff of 330 eV, with Gaussian smearing of 0.2 eV, and energies are taken to zero width. It was relaxed on 7×7×2 k-points, and its energy is on 12×12×3. The DFT code's search for lower electronic states ran on each final structure, and included magnetic ones. PBEsol, RPBE and LDA repeated the highest points as single points on r²SCAN's structures, at 300, 300 and 300 eV. The structures were scaled by 0.996 for PBEsol, 1.009 for RPBE and 0.991 for LDA, which brings the pure host to that functional's own volume. There is no spin–orbit coupling, and no vibration or temperature. Neighbours are listed out to 3.12 Å, or to 1.22 times the nearest one's distance if that is more.", "known_errors": "The energy of slip hasn't been checked against measurements. Cells half as long again moved six curves' tops by 0.3% on average. A search on a wider grid, with about four times the points, found no lower unbroken path for any of 20 curves drawn at random.", "geometry_r2SCAN": {"vector_in_the_printed_cells_ang": [-4.794, 0.0, 0.0], "its_length_ang": 4.794, "gap_between_the_atomic_planes_ang": 2.194}, "straight_path": {"highest_energy_mJ_per_m2": {"r2SCAN": 2168, "PBEsol": 2101, "RPBE": 1949, "LDA": 2131}, "agreement": "The methods agree on the sign. They span 219, or 10% of their mean size.", "its_share_of_the_vector": 0.25, "steepest_slope_r2SCAN_GPa": 25.97, "curve_r2SCAN": {"share_of_the_vector": [0.062, 0.125, 0.188, 0.25, 0.312, 0.375, 0.438, 0.5], "energy_mJ_per_m2": [318, 1032, 1764, 2168, 1974, 1406, 843, 602], "restoring_stress_GPa": [19.45, 25.89, 20.79, 3.82, -14.74, -20.63, -14.99, 0.0], "expansion_along_the_normal_ang": [0.03, 0.12, 0.21, 0.27, 0.25, 0.19, 0.13, 0.1], "shortest_distance_across_the_plane_ang": ["Si–Si 2.45", "Si–Si 2.42", "Si–Si 2.45", "Si–Si 2.49", "Si–Si 2.47", "Si–Si 2.47", "Si–Si 2.51", "Si–Nb 2.61"]}, "at_the_highest_point_r2SCAN": {"on_the_coarser_mesh_mJ_per_m2": 2172, "nearest_inequivalent_atoms": [{"element": "Si", "height_ang": -1.25, "neighbours_ang": "1 Si at 2.488, 1 Nb at 2.551, 1 Nb at 2.595, 1 Si at 2.635, 2 Nb at 2.737, 1 Nb at 2.837, 2 Si at 2.838, 1 Si at 3.111", "bader_charge_e": -0.54}, {"element": "Si", "height_ang": -1.18, "neighbours_ang": "1 Si at 2.490, 1 Si at 2.559, 1 Nb at 2.617, 1 Si at 2.635, 2 Nb at 2.735, 1 Nb at 2.835, 2 Si at 2.838", "bader_charge_e": -0.35}, {"element": "Nb", "height_ang": -1.14, "neighbours_ang": "1 Si at 2.594, 1 Si at 2.642, 1 Si at 2.647, 4 Si at 2.736, 2 Si at 2.836", "bader_charge_e": 0.88}, {"element": "Si", "height_ang": 1.23, "neighbours_ang": "1 Si at 2.490, 1 Si at 2.601, 1 Si at 2.636, 1 Nb at 2.666, 2 Nb at 2.735, 1 Nb at 2.835, 2 Si at 2.840", "bader_charge_e": -0.4}, {"element": "Nb", "height_ang": 1.25, "neighbours_ang": "1 Si at 2.595, 2 Si at 2.629, 4 Si at 2.736, 2 Si at 2.835", "bader_charge_e": 0.89}, {"element": "Si", "height_ang": 1.34, "neighbours_ang": "1 Si at 2.498, 1 Nb at 2.565, 1 Nb at 2.594, 1 Si at 2.636, 2 Nb at 2.736, 1 Nb at 2.836, 2 Si at 2.840, 1 Si at 3.116", "bader_charge_e": -0.54}], "cell_ang": [[4.794, 0.0, 0.0], [2.397, 4.152, 0.0], [-1.198, 0.0, 20.02]], "atoms_ang": ["Nb 2.397 0.000 0.993", "Si 4.794 1.317 0.997", "Si 2.397 2.835 0.995", "Nb 1.198 2.076 3.193", "Si 3.537 3.493 3.202", "Si 3.653 0.658 3.197", "Nb 3.595 2.076 5.432", "Si 6.050 3.493 5.392", "Si 1.140 0.658 5.313", "Nb 1.198 0.000 7.822", "Si 3.595 1.317 7.912", "Si 1.198 2.835 7.793", "Nb 4.794 2.076 10.049", "Si 2.339 3.493 10.036", "Si 2.455 0.658 10.035", "Nb 2.397 2.076 12.235", "Si 4.852 3.493 12.243", "Si -0.058 0.658 12.236", "Nb 1.198 0.000 14.433", "Si 3.595 1.317 14.430", "Si 1.198 2.835 14.431", "Nb 4.794 2.076 16.626", "Si 2.339 3.493 16.628", "Si 2.455 0.658 16.627", "Nb 2.397 2.076 18.818", "Si 4.852 3.493 18.823", "Si -0.058 0.658 18.824"]}}, "free_path": "It leapt 2.2 Å sideways between two points, past a ridge that wasn't calculated, so it gives no barrier.", "perfect_crystal_r2SCAN": {"space_group": "P6_222 (180)", "unstrained_cell_to_which_the_indices_refer": {"a_ang": 4.794, "b_ang": 4.794, "c_ang": 6.583, "alpha": 90.0, "beta": 90.0, "gamma": 120.0}, "bulk_modulus_at_fixed_shape_and_sites_GPa": 185, "atoms": [{"element": "Nb", "neighbours_ang": "4 Si at 2.613, 4 Si at 2.735, 2 Si at 2.835", "bader_charge_e": 0.9}, {"element": "Si", "neighbours_ang": "2 Si at 2.559, 2 Nb at 2.613, 1 Si at 2.634, 2 Nb at 2.735, 1 Nb at 2.835, 2 Si at 2.837", "bader_charge_e": -0.45}]}, "run_times": ["r²SCAN relaxation of the perfect crystal, in the DFT code (9 atoms): 48 s on 8 vCPUs (AMD EPYC).", "a search of paths of slip on the learned potential PET-MAD (18 atoms): 34 s on 16 vCPUs (Intel Xeon).", "r²SCAN single points of the perfect crystal, in the DFT code (27 atoms): 65 s on 8 vCPUs (AMD EPYC).", "r²SCAN relaxations and single points along a slip, in the DFT code, 24 runs (27 atoms): 124 to 326 s each on 16 vCPUs (AMD EPYC).", "PBEsol search for the perfect crystal's volume, in the DFT code (9 atoms): 17 s on 8 vCPUs (AMD EPYC).", "PBEsol single points on r²SCAN's structures, in the DFT code (27 atoms): 132 s on 16 vCPUs (AMD EPYC).", "RPBE search for the perfect crystal's volume, in the DFT code (9 atoms): 14 s on 8 vCPUs (AMD EPYC).", "RPBE single points on r²SCAN's structures, in the DFT code (27 atoms): 134 s on 16 vCPUs (AMD EPYC).", "LDA search for the perfect crystal's volume, in the DFT code (9 atoms): 15 s on 8 vCPUs (AMD EPYC).", "LDA single points on r²SCAN's structures, in the DFT code (27 atoms): 126 s on 16 vCPUs (AMD EPYC)."]}